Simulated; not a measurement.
{"formula": "Sr7CaPt2O12", "space_group": "R32", "property": "Bader charges", "method": {"name": "r²SCAN, with Bader's analysis of the density", "program": "our DFT code", "known_error": "In our tests on over 100 crystals, our DFT code's and VASP's mean charges of an element differed by 0.01 e in the median, and by about 0.3 e at most, in perchlorates, where our DFT code's match a calculation with all the electrons."}, "notes": ["Sites are numbered by element in the order of the structure's list, and are given only where an element's atoms differ by 0.05 e or more.", "A Bader charge is not an oxidation state: in a salt it's usually smaller, and in an alloy it also counts how the atoms share the space.", "Our own script averages the atoms' charges, and gives any maximum of the density on a bond between two like atoms of a non-metal or metalloid to those atoms.", "The values leave out spin–orbit coupling.", "The remaining notes are on the crystal's structure and ground state.", "In our tests on compounds of Rh, Ir, Pd, Pt or Au with oxygen or a halogen, the gap in r²SCAN was typically 30 to 50% narrower than HSE06's, which may itself be too wide."], "structure": {"cell": {"a": 9.743, "c": 11.711}, "sites": [["Sr", "3a", 0, 0, 0], ["Sr", "9d", 0.3672, 0, 0], ["Sr", "9e", 0.635, 0, 0.5], ["Ca", "3b", 0, 0, 0.5], ["Pt", "6c", 0, 0, 0.2536], ["O", "18f", 0.0256, 0.1838, 0.1513], ["O", "18f", 0.0254, 0.8441, 0.6425]], "relaxed_in": "r²SCAN", "starting_structure": "a guess, made by putting other elements into another crystal's structure, and relaxing or resizing it with learned potentials"}, "values": {"mean_charges_e": {"Sr": 1.58, "Ca": 1.52, "Pt": 1.4, "O": -1.28}, "charges_of_unlike_sites_e": {"Sr1": 1.51, "Sr2": 1.59, "Sr3": 1.59}, "mean_basin_volumes_Å3": {"Sr": 16.4, "Ca": 11.9, "Pt": 12.2, "O": 14.1}}, "ground_state": {"method": "r²SCAN", "program": "our DFT code", "energy_above_hull_meV_per_atom": 2, "magnetic_order": "none"}, "run_times": {"this_property": ["Our DFT code, r²SCAN single point with Bader charges (22 atoms, 128 k-points): 32 s on 4 vCPUs (AMD EPYC)."]}}